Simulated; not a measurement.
{"step": "CHC* → CH* + C*", "face": "γ-TiAl(110)", "method": "r²SCAN+rVV10 single points in two plane-wave PAW programs, our DFT code and VASP 6.6.1 (at 600 eV, mostly on its GW or hard potentials, with real-space projectors and from a rough start in RPBE), on a saddle and the minima on its two sides, as rev-vdW-DF2 made them from a learned potential's path. They share the slab of 84 atoms, the k-mesh and the smearing. Both values are without spin, so that they can be compared. rev-vdW-DF2 found no moment at the saddle, though r²SCAN may have a lower, magnetic state. The minima needn't be the lowest states of the reactants and products, and a star marks what is adsorbed. This tests the programs, and says nothing of the functional's own error.", "bonded": {"before": "C to 2 Al and 2 Ti; C to 2 Al and 1 Ti", "top": "C to 2 Al and 2 Ti (×2)", "after": "C to 2 Al and 2 Ti (×2)"}, "top_above_the_minimum_before_it_eV": {"our DFT code": 0.983, "VASP": 0.98, "difference": "0.003 eV, 0.3% of their mean size"}, "top_above_the_minimum_after_it_eV": {"our DFT code": 1.126, "VASP": 1.128, "difference": "0.002 eV, 0.2% of their mean size"}, "run_times": ["r²SCAN+rVV10 single point on a slab in our DFT code, with a search for lower electronic states, 3 runs (87 atoms): 107 to 136 s each on 16 vCPUs (AMD EPYC)."]}